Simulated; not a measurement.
{"formula": "Na2CuAlAs2", "space_group": "Ibam", "property": "effective masses", "method": {"name": "r²SCAN without spin–orbit coupling or phonons, as the bare bands' conductivity masses, averaged over each edge's carriers at 300 K", "program": "The DFT code and BoltzTraP2 26.3.1", "known_error": "In our tests against HSE06 with spin–orbit coupling, r²SCAN's mean masses were 8% off for the electrons of 12 semiconductors and 13% off for the holes of nine, which were mostly too light."}, "notes": ["A carrier's mass is the harmonic mean over directions.", "The distance to the next band is the least at one k-point, among the states within 0.1 eV of the edge.", "The remaining notes are on the crystal's structure and ground state.", "The gap in r²SCAN is typically 20 to 30% too narrow, by our tests."], "values": {"electron_mass_mₑ": 0.14, "electron_masses_by_direction_mₑ": {"along c": 0.13, "along b": 0.13, "along a": 0.18}, "electron_density_of_states_mass_mₑ": 0.14, "effective_density_of_conduction_states_at_300_K_per_cm3": 1.3e+18, "conduction_bottom_at": "Γ", "distance_to_the_next_conduction_band_eV": 0.38, "hole_mass_mₑ": 0.42, "hole_masses_by_direction_mₑ": {"along c": 0.22, "along a": 0.43, "along b": 3.4}, "hole_density_of_states_mass_mₑ": 0.6, "effective_density_of_valence_states_at_300_K_per_cm3": 1.2e+19, "valence_top_at": "Γ", "distance_to_the_next_valence_band_eV": 0.37}, "structure": {"cell": {"a": 5.61, "b": 14.05, "c": 5.952}, "sites": [["Na", "8j", 0.2297, 0.1758, 0], ["Cu", "4a", 0, 0, 0.25], ["Al", "4b", 0.5, 0, 0.25], ["As", "8j", 0.2374, 0.3934, 0]], "relaxed_in": "r²SCAN", "starting_structure": "a guess, made by putting other elements into another crystal's structure, and relaxing or resizing it with learned potentials"}, "ground_state": {"method": "r²SCAN", "program": "dft", "energy_above_hull_meV_per_atom": 0, "magnetic_order": "none"}, "run_times": {"this_property": ["r²SCAN single point with band energies (12 atoms, 48 k-points, bands at 48 k-points): 19 s on 4 vCPUs (Intel Xeon).", "r²SCAN single point with band energies, 5 runs (12 atoms, 48 k-points): from 7 s (bands at 156 k-points) to 16 s (bands at 320 k-points) on 16 vCPUs (AMD EPYC), summing to 57 s.", "BoltzTraP2, band interpolation and Boltzmann transport (12 atoms, 6 bands, 625 irreducible k-points): 24 s on 4 vCPUs (AMD EPYC).", "Together these used 18 vCPU-minutes."]}}